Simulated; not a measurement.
{"material": "amorphous Al₃₅Si₂₅Mg₂₂La₁₈ oxide", "family": "silicate, aluminate and oxynitride glasses", "design": {"Al": 35, "Mg": 22, "Sr": 0, "La": 18, "Y": 0, "Sc": 0, "Ta": 0, "Ti": 0, "nitrogen": 0}, "nominal_atomic_percent": {"Al": 13.92, "Si": 9.94, "Mg": 8.75, "La": 7.16, "O": 60.24}, "method": "One small cell of this glass, which a learned potential quenched from the melt. r²SCAN in the DFT code relaxed the atoms without spin, in a cell whose volume the potential had set, and HSE06 was run on the result. A gap lies between a cell's highest filled and lowest empty levels at Γ, so tail and defect states count. The formation energy is from the elements' crystals and O₂ and N₂ molecules, with no correction. The quench is many orders of magnitude faster than any real melt's, and the glass has no hydrogen or pores, so a deposited film may be denser or lighter. This composition may crystallise or unmix when it is really melted.", "check_against_measurements": "None of these values has been checked against measurements.", "atoms_in_the_cell": {"Al": 11, "La": 5, "Mg": 7, "O": 47, "Si": 8}, "shows_crystalline_order": false, "formation_energy_ev_per_atom": -3.138, "r2scan_gap_ev": 4.565, "hse06_gap_ev": 5.651, "relaxation": {"converged": true, "steps": 8, "energy_change_ev": -0.084, "largest_force_left_ev_per_angstrom": 0.036}, "structure_from_the_learned_potential": {"cubic_cell_side_angstrom": 10.069, "positions_angstrom": {"Al": [[9.587, 9.526, 2.582], [3.806, 7.071, 7.986], [6.174, 7.522, 5.658], [0.135, 1.923, 2.364], [6.376, 5.033, 3.724], [3.897, 0.425, 6.598], [9.047, 8.597, 5.311], [5.731, 8.828, 8.868], [2.237, 4.778, 7.954], [0.65, 7.328, 7.795], [2.716, 3.623, 4.856]], "La": [[5.627, 4.462, 7.386], [2.423, 8.588, 0.917], [6.144, 2.068, 0.265], [9.339, 3.523, 8.711], [7.489, 0.872, 6.748]], "Mg": [[7.622, 2.095, 3.215], [1.359, 0.588, 5.057], [4.207, 4.987, 0.562], [8.841, 6.99, 1.996], [8.689, 5.854, 6.044], [1.603, 6.284, 5.36], [8.869, 9.425, 9.642]], "O": [[2.97, 4.392, 6.404], [2.235, 0.869, 9.755], [3.887, 9.392, 2.402], [6.592, 7.346, 9.255], [4.08, 8.242, 9.294], [9.566, 0.155, 5.539], [7.509, 8.548, 6.157], [6.912, 2.647, 8.289], [0.657, 5.544, 8.196], [7.598, 5.614, 2.507], [2.373, 5.049, 3.873], [9.854, 0.885, 8.616], [4.752, 1.981, 6.408], [5.952, 3.838, 5.051], [6.93, 10.018, 9.455], [3.797, 2.958, 0.453], [9.0, 8.23, 3.587], [3.28, 9.875, 5.03], [5.166, 6.829, 6.922], [2.332, 7.064, 7.069], [3.675, 5.45, 8.778], [8.693, 0.899, 2.04], [1.269, 8.802, 8.72], [6.531, 3.514, 2.438], [8.46, 5.791, 0.285], [2.925, 6.25, 1.492], [6.09, 4.636, 0.178], [1.315, 2.579, 5.07], [3.877, 2.605, 4.047], [9.83, 8.545, 1.142], [0.935, 0.437, 3.014], [8.274, 3.286, 0.698], [6.406, 1.338, 4.495], [2.203, 0.655, 7.128], [5.196, 9.656, 7.387], [7.876, 5.438, 7.806], [2.874, 7.489, 3.878], [8.944, 2.887, 6.307], [10.051, 7.376, 6.085], [1.147, 2.718, 1.22], [5.321, 8.33, 4.409], [9.089, 7.69, 8.613], [0.075, 4.903, 5.219], [4.854, 5.677, 3.093], [7.03, 6.093, 5.053], [1.797, 3.27, 8.82], [9.361, 2.912, 3.594]], "Si": [[9.915, 3.321, 5.092], [3.315, 6.083, 3.058], [3.913, 8.854, 3.907], [2.294, 2.489, 0.104], [5.225, 2.381, 4.873], [1.32, 0.338, 8.447], [7.965, 6.581, 8.99], [7.378, 4.582, 1.218]]}}, "structure_relaxed_by_dft": {"cubic_cell_side_angstrom": 10.069, "positions_angstrom": {"Al": [[9.541, 9.539, 2.578], [3.806, 7.087, 7.982], [6.174, 7.529, 5.651], [0.088, 1.927, 2.333], [6.366, 5.011, 3.738], [3.881, 0.41, 6.595], [9.041, 8.593, 5.314], [5.76, 8.809, 8.84], [2.253, 4.747, 7.958], [0.665, 7.339, 7.787], [2.706, 3.639, 4.838]], "La": [[5.652, 4.486, 7.407], [2.442, 8.592, 0.933], [6.19, 2.009, 0.303], [9.344, 3.538, 8.732], [7.487, 0.862, 6.771]], "Mg": [[7.604, 2.084, 3.275], [1.345, 0.599, 5.029], [4.216, 4.971, 0.576], [8.812, 6.997, 1.981], [8.685, 5.862, 6.03], [1.626, 6.267, 5.388], [8.928, 9.393, 9.615]], "O": [[2.93, 4.454, 6.37], [2.245, 0.857, 9.764], [3.912, 9.452, 2.391], [6.611, 7.331, 9.246], [4.111, 8.236, 9.311], [9.561, 0.149, 5.534], [7.515, 8.539, 6.174], [6.936, 2.644, 8.335], [0.693, 5.547, 8.18], [7.593, 5.62, 2.517], [2.353, 5.067, 3.848], [9.863, 0.889, 8.618], [4.71, 1.985, 6.417], [5.952, 3.826, 5.09], [6.979, 9.998, 9.395], [3.798, 2.954, 0.447], [8.991, 8.226, 3.588], [3.265, 9.879, 5.01], [5.167, 6.832, 6.921], [2.344, 7.152, 7.06], [3.686, 5.446, 8.764], [8.628, 0.904, 2.043], [1.245, 8.804, 8.762], [6.554, 3.507, 2.463], [8.472, 5.788, 0.288], [2.94, 6.252, 1.478], [6.094, 4.624, 0.203], [1.311, 2.587, 5.078], [3.876, 2.63, 4.035], [9.801, 8.549, 1.149], [0.895, 0.443, 2.987], [8.3, 3.288, 0.725], [6.363, 1.32, 4.518], [2.186, 0.638, 7.131], [5.19, 9.653, 7.378], [7.898, 5.435, 7.809], [2.892, 7.515, 3.823], [8.927, 2.891, 6.302], [10.057, 7.372, 6.077], [1.125, 2.706, 1.189], [5.334, 8.361, 4.405], [9.099, 7.675, 8.586], [0.066, 4.907, 5.198], [4.842, 5.644, 3.104], [7.014, 6.086, 5.059], [1.801, 3.246, 8.809], [9.349, 2.893, 3.607]], "Si": [[9.91, 3.322, 5.094], [3.317, 6.087, 3.045], [3.934, 8.881, 3.89], [2.3, 2.48, 0.098], [5.202, 2.385, 4.895], [1.321, 0.33, 8.46], [7.984, 6.575, 8.992], [7.377, 4.57, 1.245]]}}, "run_times": ["a learned potential's quench at 7 K/ps in LAMMPS, 4 melts to a run, 4 runs (397 to 400 atoms): 3,449 to 3,526 s each on 4 vCPUs (AMD EPYC).", "a learned potential's quench of 6 small cells in LAMMPS (78 atoms): 199 s on 4 vCPUs (AMD EPYC).", "r²SCAN relaxation, 6 runs (78 to 83 atoms): 19 to 74 s each on 16 vCPUs (AMD EPYC, Intel Xeon).", "r²SCAN single point, 6 runs (78 to 83 atoms): 6 to 15 s each on 16 vCPUs (AMD EPYC, Intel Xeon).", "HSE06 single point, 6 runs (78 to 83 atoms): 12 to 37 s each on 16 vCPUs (AMD EPYC, Intel Xeon)."]}